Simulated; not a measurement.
{"material": "I4/mmm Y₂BiO₂(001) on Cmc2₁ Cs₂Se₃(010)", "family": "metals on semiconductors and insulators", "design": {"substrate": "Cs2Se3", "film": "Y2BiO2", "fit": 1}, "method": "One abrupt interface between two stoichiometric slabs in vacuum, at 0 K, with the film strained to the substrate. Each crystal was relaxed beforehand in r²SCAN+rVV10 in VASP. The learned potential PET-MAD ranked its faces and endings, and with D3 chose the arrangement, and but for a ferromagnet set the film's thinning and inner displacements and each slab's far face, which DFT holds as they are. r²SCAN+rVV10 in our DFT code (PAW, 480 eV, dipole correction) relaxed up to 6 Å on each side of the interface, and the same atoms of each slab alone, for up to three pairs of endings. The values are those of the pair with the highest work of separation less what its two cuts cost in the potential. Band edges are those of the unstrained bulk crystals in HSE06, plus any spin–orbit shift from r²SCAN in VASP, lined up by the atoms' potentials in each slab's middle, and followed to the interface along any field there.", "check_against_measurements": {"summary": "The barriers were compared with published measurements on 249 pairs, whatever face was measured and with a pair's two barriers related by its measured gap, and were 0.45 eV off for electrons and 0.53 for holes (root mean square), with the largest misses on wide gaps. Their differences between two substrates under one metal beat predicting none, though for electrons only narrowly without the gaps of over 5 eV, but those between two metals on one substrate didn't: they were 0.44 eV off against 0.38, though 70% of those measured at 0.2 eV or more had the right sign. The works were compared with those of 62 pairs, mostly from liquid drops on ceramics or glass and then raised by 28% (the median by which the solid metals' calculated surface energies exceed their liquids' measured surface tensions), and were 0.76 J/m² too high on average, most of all on nitrides, SiC and diamond, and their differences were worse than predicting none (1.04 against 0.54 J/m²). The dipole is unchecked. Where two metals' barriers were calculated to differ by 0.65 eV or more, the measured difference was typically a third of that, so a ranking of metals is the calculation's, and may not hold in real contacts. The 25 electron barriers that were calculated at 0.6 eV or less, with 1.5 eV or more for holes, were 0.5 eV too low on average. About a fifth of the library was added after this comparison: most of its magnets, ordered alloys and semimetals, every crystal of over 24 atoms, and those with Pr, Nd or a noble gas. Eleven electron barriers with those metals, seven of them Cr's, were then 0.77 eV off, or 0.43 without Cr on BN, which was 2.2 eV too low. Three more were stopped unfinished.", "properties": {"electron barrier": {"bar": "missed, with an error in a change of substrate of 0.63 eV, against a bar of 0.40 and 1.31 for predicting no change", "least_change_taken_as_resolved": "0.65 eV"}, "hole barrier": {"bar": "missed, with an error in a change of substrate of 0.80 eV, against a bar of 0.40 and 1.71 for predicting no change", "least_change_taken_as_resolved": "0.8 eV"}}, "failed": {"a barrier's change between two metals on one substrate": "an error of 0.44 eV, against a bar of 0.40 and 0.38 for predicting no change", "work of separation": "an error in a change of 1.04 J/m², against a bar of 0.45 and 0.54 for predicting no change"}}, "warnings": ["Nothing tests whether the two crystals would react, or whether this interface could be grown. Other faces, endings or oxygen contents can give very different values."], "caution": "Some of these results are doubtful; see the notes after them.", "substrate": {"formula": "Cs2Se3", "space_group": "Cmc2_1", "lattice_lengths_A": [7.955, 11.486, 8.168], "face": "(010)", "cells_in_the_ending": 1, "outer_planes_before_relaxing": "Cs₂, Se₂ at 1.1 Å, Se at 1.6 Å, Se at 2.4 Å", "hse06_gap_eV": 1.64, "spin_orbit_coupling_included": true, "bare_ionisation_energy_eV": 3.49, "bare_electron_affinity_eV": 1.85}, "film": {"formula": "Y2BiO2", "space_group": "I4/mmm", "lattice_lengths_A": [3.855, 3.855, 13.401], "face": "(001)", "cells_in_the_ending": 1, "outer_planes_before_relaxing": "Bi, Y at 2.2 Å", "bare_work_function_eV": 5.18}, "fit": "9 cells of Y₂BiO₂(001) on 2 of Cs₂Se₃(010), with [100] along [10-1], in 130.0 Å² and 170 atoms; the film is strained by −0.1% and −2.7% in the plane and +1.2% along its normal", "values": {"electron_barrier_eV": 0.87, "hole_barrier_eV": 0.77, "work_of_separation_J_per_m2": 0.39, "shortest_distance_across_A": 2.71, "interface_dipole_eV": 2.46}, "standard_errors": {}, "definitions": {"electron_barrier_eV": "The substrate's conduction edge less the Fermi level.", "hole_barrier_eV": "The Fermi level less the substrate's valence edge.", "work_of_separation_J_per_m2": "The energy to part the interface into two relaxed slabs, with the film still strained.", "shortest_distance_across_A": "The shortest distance between an atom of the substrate and one of the film.", "interface_dipole_eV": "How far joining raises the film's levels against the substrate's, from where a common vacuum level puts them."}, "search": ["the learned potential PET-MAD, with D3's dispersion, relaxed 32 placings of 2 pairs of endings, and has a work of separation of 0.44 J/m² for this one", "Cs₂Se₃ ends, before relaxing and in one cell of its face, in Cs₂, Se₂ at 1.1 Å, Se at 1.6 Å, Se at 2.4 Å", "Y₂BiO₂ ends, before relaxing and in one cell of its face, in Bi, Y at 2.2 Å"], "other_endings": [], "bonding": "shortest distance across 2.71 Å (Bi–Se, the film's atom first); contacts within 1.17 times their covalent radii and 0.7 Å of both atoms' shortest: Bi–Se 0.8 per nm² at 2.71 Å, Bi–Cs 7.7 per nm² at 3.62–4.31 Å", "structure": {"cell_A": [[7.955, 8.168, 0.0], [-7.955, 8.168, 0.0], [0.0, 0.0, 50.4]], "symbols": "Cs Cs Se Se Se Se Se Se Cs Cs Cs Cs Se Se Se Se Se Se Cs Cs Cs Cs Se Se Se Se Se Se Cs Cs Cs Cs Se Se Se Se Se Se Cs Cs Cs Cs Se Se Se Se Se Se Cs Cs Cs Cs Se Se Se Se Se Se Cs Cs Cs Cs Se Se Se Se Se Se Cs Cs Cs Cs Se Se Se Se Se Se Cs Cs Y O O Y Bi Y O O Y Bi Y O O Y Bi Y O O Y Bi Y O O Y Bi Y O O Y Bi Y O O Y Bi Y O O Y Bi Y O O Y Bi Y O O Y Bi Y O O Y Bi Y O O Y Bi Y O O Y Bi Y O O Y Bi Y O O Y Bi Y O O Y Bi Y O O Y Bi Y O O Y Bi", "substrate_atoms": 80, "positions_from_the_learned_potential_A": [[-0.0, 16.19, 7.55], [-3.98, 10.66, 7.63], [2.09, 5.37, 8.48], [-2.09, 13.53, 8.49], [3.98, 6.75, 8.93], [-0.01, 10.84, 9.83], [-6.06, 9.47, 10.32], [-1.91, 9.47, 10.32], [0.0, 6.38, 11.24], [3.97, 4.15, 11.44], [-3.98, 8.19, 13.16], [0.0, 2.3, 13.41], [-1.88, 13.54, 14.22], [1.88, 5.37, 14.22], [-0.0, 14.92, 14.74], [-3.98, 10.83, 15.61], [-2.1, 9.46, 16.13], [-5.85, 9.46, 16.13], [3.98, 6.39, 16.94], [0.0, 4.11, 17.19], [0.0, 0.03, 18.9], [-3.98, 10.47, 19.15], [2.1, 5.37, 19.96], [-2.1, 13.54, 19.96], [3.98, 6.75, 20.48], [-0.0, 10.83, 21.35], [-6.08, 9.46, 21.87], [-1.88, 9.46, 21.87], [-0.0, 6.39, 22.69], [3.98, 4.11, 22.93], [-4.02, 8.07, 24.61], [0.1, 2.25, 24.98], [-1.97, 13.62, 25.67], [2.0, 5.37, 25.72], [-0.02, 14.88, 26.19], [-3.36, 10.18, 27.74], [-1.87, 9.02, 29.19], [-5.48, 9.19, 27.69], [3.88, 6.61, 28.7], [0.37, 3.93, 28.77], [-0.0, 8.02, 7.55], [3.97, 10.66, 7.63], [2.09, 13.54, 8.48], [-2.09, 5.36, 8.49], [-3.97, 6.75, 8.93], [-0.01, 2.67, 9.83], [1.9, 9.47, 10.32], [6.05, 9.47, 10.32], [0.0, 14.55, 11.24], [-3.98, 4.15, 11.44], [3.98, 8.19, 13.16], [0.0, 10.47, 13.41], [-1.88, 5.37, 14.22], [1.88, 13.54, 14.22], [-0.0, 6.75, 14.74], [3.98, 10.83, 15.61], [5.85, 9.46, 16.13], [2.1, 9.46, 16.13], [-3.98, 6.39, 16.94], [0.0, 12.28, 17.19], [0.0, 8.19, 18.9], [3.98, 10.47, 19.15], [2.1, 13.54, 19.96], [-2.1, 5.37, 19.96], [-3.98, 6.75, 20.48], [-0.0, 2.66, 21.35], [1.88, 9.46, 21.87], [6.08, 9.46, 21.87], [0.0, 14.56, 22.69], [-3.98, 4.11, 22.93], [3.96, 8.24, 24.68], [-0.11, 10.39, 24.92], [-1.79, 5.33, 25.64], [1.82, 13.45, 25.66], [0.08, 6.66, 26.26], [3.96, 10.79, 27.09], [5.84, 9.49, 27.65], [2.06, 9.51, 27.61], [-3.86, 5.94, 28.47], [-0.27, 12.19, 28.45], [3.35, 12.46, 42.85], [-3.28, 5.65, 41.84], [4.68, 11.1, 41.84], [-1.95, 4.29, 40.6], [3.35, 12.46, 38.51], [-1.92, 4.29, 36.28], [4.7, 11.08, 35.23], [-3.25, 5.67, 35.22], [3.37, 12.47, 34.14], [1.0, 12.71, 31.77], [-1.95, 7.02, 42.85], [-0.63, 8.38, 41.84], [-0.62, 5.65, 41.84], [0.7, 7.02, 40.6], [-1.96, 7.02, 38.51], [0.7, 7.02, 36.23], [-0.61, 5.65, 35.14], [-0.63, 8.38, 35.14], [-1.95, 6.98, 34.0], [-4.91, 6.99, 31.77], [0.7, 9.74, 42.85], [2.02, 11.1, 41.84], [2.03, 8.38, 41.84], [3.35, 9.74, 40.6], [0.7, 9.74, 38.51], [3.36, 9.71, 36.28], [2.04, 8.36, 35.15], [2.02, 11.07, 35.22], [0.74, 9.73, 34.01], [-2.16, 9.85, 31.78], [6.0, 9.74, 42.85], [-0.63, 2.93, 41.84], [7.33, 8.38, 41.84], [0.7, 1.57, 40.6], [6.0, 9.74, 38.51], [0.68, 1.61, 36.31], [7.3, 8.41, 35.25], [-0.61, 2.94, 35.13], [6.01, 9.75, 34.02], [3.29, 10.22, 31.52], [0.7, 4.29, 42.85], [2.02, 5.65, 41.84], [2.03, 2.93, 41.84], [3.35, 4.29, 40.6], [0.7, 4.29, 38.51], [3.35, 4.29, 36.23], [2.0, 2.94, 35.16], [2.03, 5.65, 35.12], [0.7, 4.3, 33.96], [-2.16, 4.2, 31.73], [3.35, 7.02, 42.85], [4.68, 8.38, 41.84], [4.68, 5.65, 41.84], [6.0, 7.02, 40.6], [3.35, 7.02, 38.51], [5.95, 7.03, 36.28], [4.66, 5.67, 35.14], [4.66, 8.37, 35.1], [3.33, 7.0, 33.95], [0.69, 7.29, 31.65], [0.7, 15.18, 42.85], [-5.93, 8.38, 41.84], [2.03, 13.82, 41.84], [-4.61, 7.02, 40.6], [0.7, 15.18, 38.51], [-4.57, 7.03, 36.33], [2.03, 13.81, 35.31], [-5.93, 8.4, 35.29], [0.7, 15.18, 34.19], [6.37, 7.06, 31.7], [-4.6, 9.74, 42.85], [-3.28, 11.1, 41.84], [-3.28, 8.38, 41.84], [-1.95, 9.74, 40.6], [-4.61, 9.74, 38.51], [-1.95, 9.75, 36.23], [-3.28, 8.38, 35.13], [-3.28, 11.1, 35.12], [-4.67, 9.72, 34.05], [0.71, 1.0, 31.54], [-1.95, 12.46, 42.85], [-0.63, 13.82, 41.84], [-0.62, 11.1, 41.84], [0.7, 12.46, 40.6], [-1.96, 12.46, 38.51], [0.68, 12.42, 36.31], [-0.63, 11.1, 35.09], [-0.65, 13.81, 35.26], [-1.95, 12.53, 34.01], [3.46, 4.02, 31.66]], "relaxed_positions_A": [[-0.0, 16.19, 7.55], [-3.98, 10.66, 7.63], [2.09, 5.37, 8.48], [-2.09, 13.53, 8.49], [3.98, 6.75, 8.93], [-0.01, 10.84, 9.83], [-6.06, 9.47, 10.32], [-1.91, 9.47, 10.32], [0.0, 6.38, 11.24], [3.97, 4.15, 11.44], [-3.98, 8.19, 13.16], [0.0, 2.3, 13.41], [-1.88, 13.54, 14.22], [1.88, 5.37, 14.22], [0.0, 14.92, 14.74], [-3.98, 10.83, 15.61], [-2.1, 9.46, 16.13], [-5.85, 9.46, 16.13], [3.98, 6.39, 16.94], [0.0, 4.11, 17.19], [0.0, 0.03, 18.9], [-3.98, 10.47, 19.15], [2.1, 5.37, 19.96], [-2.1, 13.54, 19.96], [3.98, 6.75, 20.48], [0.0, 10.83, 21.35], [-6.08, 9.46, 21.87], [-1.88, 9.46, 21.87], [0.0, 6.39, 22.69], [3.98, 4.11, 22.93], [-4.02, 8.12, 24.63], [0.09, 2.26, 24.94], [-1.97, 13.61, 25.62], [1.99, 5.38, 25.67], [-0.04, 14.88, 26.18], [-3.39, 10.2, 27.84], [-1.88, 8.98, 29.26], [-5.51, 9.22, 27.73], [3.86, 6.64, 28.57], [0.31, 3.93, 28.66], [-0.0, 8.02, 7.55], [3.97, 10.66, 7.63], [2.09, 13.54, 8.48], [-2.09, 5.36, 8.49], [-3.97, 6.75, 8.93], [-0.01, 2.67, 9.83], [1.9, 9.47, 10.32], [6.05, 9.47, 10.32], [0.0, 14.55, 11.24], [-3.98, 4.15, 11.44], [3.98, 8.19, 13.16], [0.0, 10.47, 13.41], [-1.88, 5.37, 14.22], [1.88, 13.54, 14.22], [0.0, 6.75, 14.74], [3.98, 10.83, 15.61], [5.85, 9.46, 16.13], [2.1, 9.46, 16.13], [-3.98, 6.39, 16.94], [0.0, 12.28, 17.19], [0.0, 8.19, 18.9], [3.98, 10.47, 19.15], [2.1, 13.54, 19.96], [-2.1, 5.37, 19.96], [-3.98, 6.75, 20.48], [0.0, 2.66, 21.35], [1.88, 9.46, 21.87], [6.08, 9.46, 21.87], [0.0, 14.56, 22.69], [-3.98, 4.11, 22.93], [3.96, 8.22, 24.63], [-0.05, 10.38, 24.94], [-1.8, 5.37, 25.62], [1.8, 13.47, 25.62], [0.1, 6.67, 26.26], [4.0, 10.79, 27.04], [5.85, 9.45, 27.58], [2.11, 9.64, 27.82], [-3.94, 5.96, 28.39], [-0.39, 12.22, 28.46], [3.35, 12.46, 42.88], [-3.28, 5.65, 41.87], [4.68, 11.1, 41.87], [-1.96, 4.29, 40.64], [3.35, 12.46, 38.54], [-1.93, 4.29, 36.29], [4.68, 11.09, 35.22], [-3.26, 5.68, 35.23], [3.35, 12.49, 34.13], [1.05, 12.67, 31.75], [-1.95, 7.02, 42.88], [-0.63, 8.38, 41.87], [-0.63, 5.65, 41.87], [0.7, 7.02, 40.64], [-1.96, 7.02, 38.54], [0.69, 7.03, 36.23], [-0.63, 5.65, 35.17], [-0.62, 8.38, 35.09], [-1.95, 6.97, 33.97], [-4.87, 7.0, 31.78], [0.7, 9.74, 42.88], [2.02, 11.1, 41.87], [2.03, 8.38, 41.87], [3.35, 9.74, 40.64], [0.7, 9.74, 38.54], [3.34, 9.71, 36.27], [2.03, 8.38, 35.13], [2.01, 11.07, 35.19], [0.75, 9.72, 33.94], [-2.03, 9.68, 31.87], [6.0, 9.74, 42.88], [-0.63, 2.93, 41.87], [7.33, 8.38, 41.87], [0.7, 1.57, 40.64], [6.0, 9.74, 38.54], [0.69, 1.59, 36.31], [7.31, 8.39, 35.24], [-0.63, 2.93, 35.17], [6.01, 9.74, 34.04], [3.36, 10.28, 31.42], [0.7, 4.29, 42.88], [2.02, 5.65, 41.87], [2.03, 2.93, 41.87], [3.35, 4.29, 40.64], [0.7, 4.29, 38.54], [3.36, 4.28, 36.23], [2.01, 2.93, 35.18], [2.03, 5.66, 35.2], [0.7, 4.31, 34.01], [-2.21, 4.19, 31.69], [3.35, 7.02, 42.88], [4.68, 8.38, 41.87], [4.68, 5.65, 41.87], [6.0, 7.02, 40.64], [3.35, 7.02, 38.54], [5.97, 7.02, 36.28], [4.67, 5.66, 35.15], [4.66, 8.37, 35.14], [3.34, 6.98, 33.97], [0.86, 6.76, 31.66], [0.7, 15.18, 42.88], [-5.93, 8.38, 41.87], [2.03, 13.82, 41.87], [-4.61, 7.02, 40.64], [0.7, 15.18, 38.54], [-4.57, 7.05, 36.3], [2.02, 13.82, 35.32], [-5.93, 8.4, 35.25], [0.7, 15.17, 34.14], [6.29, 7.12, 31.66], [-4.6, 9.74, 42.88], [-3.28, 11.1, 41.87], [-3.28, 8.38, 41.87], [-1.96, 9.74, 40.64], [-4.61, 9.74, 38.54], [-1.95, 9.75, 36.18], [-3.28, 8.39, 35.12], [-3.28, 11.1, 35.08], [-4.67, 9.74, 34.0], [0.68, 1.07, 31.52], [-1.95, 12.46, 42.88], [-0.63, 13.82, 41.87], [-0.63, 11.1, 41.87], [0.7, 12.46, 40.64], [-1.96, 12.46, 38.54], [0.66, 12.41, 36.27], [-0.63, 11.09, 35.04], [-0.66, 13.8, 35.22], [-1.97, 12.52, 33.94], [3.14, 4.41, 31.71]], "largest_force_eV_per_A": 0.049}, "notes_on_the_results": {"known_limit": "Against measurements of liquid metals on crystals with a gap, this method's works of separation did worse than predicting no change. They are those of ideal, clean faces, and can be many times the measured ones, above all on diamond, SiC and nitrides. ", "warnings": ["The interface has rearranged, moving an atom of Se in Cs₂Se₃ by 1.7 Å. The work includes that, and another search could end elsewhere."]}, "run_times": ["structure search with the learned potential PET-MAD and D3 (170 atoms): 197 s on 16 vCPUs (AMD EPYC).", "r²SCAN+rVV10 potentials and edges of a bulk crystal in our DFT code (10 atoms): 11 s on 16 vCPUs (Intel Xeon).", "HSE06 band edges of a bulk crystal in our DFT code (10 atoms): 37 s on 16 vCPUs (Intel Xeon).", "r²SCAN+rVV10 relaxation of a slab in our DFT code, 3 runs (80 to 170 atoms): 93 to 865 s each on 16 vCPUs (AMD EPYC).", "r²SCAN+rVV10 single point of a slab in our DFT code (170 atoms): 395 s on 60 vCPUs (AMD EPYC).", "r²SCAN+rVV10 single point of a slab in our DFT code, 2 runs (80 to 90 atoms): 117 to 136 s each on 16 vCPUs (AMD EPYC)."]}